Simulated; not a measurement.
{"property": "local vibrational modes of a defect", "host": "silicon", "formula": "Si", "defect": "Au on a site of Si paired with an interstitial Li", "symbol": "Au_Si–Li_i", "charge": "-1", "space_group_of_the_host": "Fd-3m", "series": ["Local modes of an interstitial Li paired with another defect, in silicon", "Local modes of Au_Si–Li_i in silicon, by charge", "Local modes of Au_Si–Li_i(-1) across hosts"], "method": "Every value is calculated by DFT, and not measured, in the plane-wave PAW program VASP 6.6.1, and is in the meta-GGA r²SCAN unless it's under another method's name. The cell has 216 sites, on the lattice of r²SCAN in our DFT code, with one mean-value k-point, a cutoff of 500 eV and the PAW files Au_sv_GW, Li_sv_GW and Si. Its charge has a uniform background, and its forces no correction for that. Each run began with a rough one in PBEsol, from neutral atoms, whose mismatch in charge can set off a BRMIX warning there. The form and spin that it starts from were the lowest at this charge in HSE06, in a search of many sites, shapes and spins in our DFT code, on an earlier build, in which this charge is stable for some Fermi levels. That leaves out states whose carrier spreads into the host's bands. Such a search misses a lower form in about 4% of cases. r²SCAN relaxed that start, and moved the light atom (Li#1) by ±0.02 Å along three axes. The other force constants began as the perfect supercell's in r²SCAN, with guessed springs for new bonds. Those that a local mode needs were then calculated, by further moves along it, until at least 95% of it lay along calculated moves. That analysis is by our own code. To compare methods, r²SCAN, the screened hybrid HSE06 and the GGAs PBEsol and RPBE were each set to relax the defect in a cell of 64 sites with one k-point, and to move one light atom there along its stiffest axis. All keep that one lattice. Each method's own would change its values. There is no dispersion term, spin–orbit coupling, temperature or zero-point expansion of the lattice.", "lab_check": "For modes of heavier atoms, r²SCAN passed a check against 45 measured lines in semiconductors, with none in an oxide. It found no mode for one. Its harmonic values of the rest were 2.0% off on average and 9% at worst, and its changes between defects in one host were 8% off, with the right sign in 269 of the 270 that were over 3%. HSE06 was about 2% off, and PBEsol and RPBE 3 to 4% too low. Over both H and heavier atoms, 45 isotope shifts were 4.6% off. Most of the measured lines were read in abstracts, reviews and tables, and no mode in a gap of the host's bands was among them.", "known_error": "In four defects in silicon, a 2×2×2 k-mesh changed the local modes in this cell by at most 1.3%. But it changed the two of H beside Pt by 6% and 25%, and H beside Ag didn't converge on it, so a defect with a deep level and a soft bond can be much further off. Harder PAW files at 950 eV changed 115 defects' modes by 0.5% on average and 7% at most. Moving every atom changed three defects' by at most 0.2%. A mode near a band's edge can count as local in one cell and not in another, and one can be missed if it's weakly localised, above all in a gap, or if it lies mostly on a displaced neighbour. Under 1,000 cm⁻¹ HSE06's values, which come from its forces, are now and then rough. ", "definitions": "A local mode here lies outside the perfect crystal's phonon bands (over 1% above their top, or in a gap and 2.5% clear of them), and has at least 30% of its kinetic energy on the light atoms and their neighbours. The defect's other atoms may have modes of their own, which are given apart, and only where they were calculated and lie over 2% above the bands. The point group is that of the atoms within about 3 Å of the defect, to 0.05 Å. Modes that it makes degenerate are given as one, at their mean, since the cell's shape and its k-points can split them, and can lower the point group too. Wavenumbers are harmonic unless they're called anharmonic, and are for each element's commonest isotope. Whether a mode shows in infrared absorption or Raman scattering isn't calculated. A light atom's force constants and own wavenumbers are with every other atom held, along its three principal axes, and aren't lines of a spectrum. Its quartiles are those of the wavenumbers among which its kinetic energy along that axis is shared once all atoms move. Inside the host's bands these are rough, since they rest mostly on the perfect crystal's force constants, and are no sharp lines. A small v is a vacancy.", "structure_in_r²SCAN": {"shape": "One Li lies between the sites, with 1 Au at 2.43 Å and 9 Si at 2.47 to 2.78 Å. One Au lies on a 4-fold site of Si, with 4 Si at 2.35 to 2.44 Å and 1 Li at 2.43 Å. Those two atoms are 2.43 Å apart.", "point_group": "Cs, but within 0.15 Å of C3v", "atoms_Å": {"Li#1": "0.000 0.000 0.000", "Au#2": "-1.413 -1.387 1.415", "Si#3": "-1.400 1.410 -1.462", "Si#4": "1.470 1.407 1.407", "Si#5": "1.441 -1.421 -1.433", "Si#6": "-2.691 -0.023 -0.104", "Si#7": "0.116 -0.034 2.694", "Si#8": "0.038 -2.713 -0.023", "Si#9": "0.042 2.713 -0.034", "Si#10": "0.037 0.001 -2.768", "Si#11": "2.776 0.000 -0.031"}, "largest_force_left_eV/Å": 0.007}, "electrons_in_r²SCAN": {"net_spin_μB": 1, "moments_in_the_atoms'_spheres_μB": {"Au#2": 0.11, "Si#8": 0.11}, "least_gap_within_one_spin_at_the_k_point_eV": 0.27, "energies_of_other_net_spins_above_it_unrelaxed_with_64_sites_and_one_k_point_eV": {"3 μB": 0.64}}, "top_of_the_host's_phonon_bands_in_r²SCAN": "519 cm⁻¹, from the force constants of a perfect cell of 216 sites.", "local_modes": "In r²SCAN none was found about Li#1, whose motion is shared among the host's own modes, or only weakly localised.", "light_atoms_in_r²SCAN": [{"atom": "Li#1", "neighbours_Å": {"Au#2": 2.434, "Si#3": 2.467, "Si#4": 2.474, "Si#5": 2.481, "Si#6": 2.693, "Si#7": 2.697, "Si#8": 2.713, "Si#9": 2.714, "Si#10": 2.768, "Si#11": 2.776}, "principal_axes": [{"axis": "-0.53 -0.63 0.57", "force_constant_eV/Å²": 5.35, "own_wavenumber_cm⁻¹": 455, "quartiles_cm⁻¹": [430, 440, 500]}, {"axis": "-0.84 0.35 -0.40", "force_constant_eV/Å²": 3.86, "own_wavenumber_cm⁻¹": 387, "quartiles_cm⁻¹": [330, 360, 420]}, {"axis": "-0.05 0.69 0.72", "force_constant_eV/Å²": 3.78, "own_wavenumber_cm⁻¹": 383, "quartiles_cm⁻¹": [330, 360, 420]}]}], "own_wavenumber_of_Li#1_along_its_stiffest_axis": {"by_method_with_64_sites_and_one_k_point_cm⁻¹": {"r²SCAN": 457, "HSE06": 458, "PBEsol": 446, "RPBE": 450}, "methods'_range_as_%_of_their_mean": 2.7}, "bonds_by_method_with_64_sites_and_one_k_point_Å": {"Li#1–Au#2": {"r²SCAN": 2.433, "HSE06": 2.434, "PBEsol": 2.447, "RPBE": 2.457}}, "host_crystal": {"primitive_cell_Å": ["0.0000 2.7221 -2.7221", "-2.7221 -2.7221 0.0000", "0.0000 2.7221 2.7221"], "supercell_matrices": {"216 sites": [[-3, -6, -3], [-3, 0, 3], [-3, 0, -3]], "64 sites": [[-2, -4, -2], [-2, 0, 2], [-2, 0, -2]]}}, "run_times": ["r²SCAN relaxation, force constants and local modes, in VASP, in the main cell (217 atoms): 13,090 s on 32 vCPUs (AMD EPYC).", "r²SCAN relaxation and displacements, in VASP, in the small cell (65 atoms): 737 s on 16 vCPUs (AMD EPYC).", "HSE06 relaxation and displacements, in VASP, in the small cell (65 atoms): 1,104 s on 32 vCPUs (Intel Xeon).", "PBEsol relaxation and displacements, in VASP, in the small cell (65 atoms): 278 s on 16 vCPUs (AMD EPYC).", "RPBE relaxation and displacements, in VASP, in the small cell (65 atoms): 347 s on 16 vCPUs (Intel Xeon).", "r²SCAN single point at another spin, in VASP, in the small cell (65 atoms): 102 s on 16 vCPUs (Intel Xeon)."]}